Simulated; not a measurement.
{"property": "how strain changes a point defect's energies", "host": "zinc-blende AlAs", "formula": "AlAs", "defect": "Si on a site of Al paired with Te on a site of As", "symbol": "Si_Al–Te_As", "method": "Plane-wave PAW DFT in our DFT code, in a supercell of 256 sites with one k-point away from Γ, Gaussian smearing of 0.01 eV and no symmetry, at 0 K and without vibrations, dispersion or spin–orbit coupling. Each charge starts from its own lowest site, structure and spin, which a search of many sites, rebonded shapes and random moves had found in r²SCAN and HSE06, without strain and with an older build. HSE06 relaxed the atoms to 0.005 eV/Å without strain, and to 0.01 at each strain of the series. DD-r²SCAN and r²SCAN each moved the atoms again, without strain. Each method has its own lattice and elastic constants, and its cutoff's middle is 390 eV in HSE06, 450 eV in DD-r²SCAN and 450 eV in r²SCAN. DD-r²SCAN is a dielectric-dependent global hybrid on r²SCAN, whose 12.1% of exact exchange is the inverse of r²SCAN's optical permittivity. G₀W₀ gives only the slope of the host's gap, on r²SCAN's orbitals and lattice and among 6×6×6 k-points. Each relaxed cell was searched for lower electronic states. A strained one starts from the unstrained structure and magnetic order, so another form may come lower under strain. Dipoles come from the stress less the perfect supercell's, averaged over the defect's own symmetry. Charged formation energies have Kumagai and Oba's correction, with r²SCAN's static permittivity and its slope in the strain. Their dipoles take the band edge's own slope, in place of the program's estimated offset.", "known_error": "Against measurements, and as a share of their mean size, HSE06 missed the volumes of 12 dopants in Si, Ge, GaAs and diamond by 20% on average, the pressure shifts of 16 levels in Si, Ge, GaAs and InP by 19%, and the traceless dipoles of 6 defects in Si and diamond by 26%, with every clear sign right. Most of those levels' shifts are largely the band's own. No other host was checked, and so no oxide or nitride.", "definitions": "Strain and stress are positive in tension. The conventional cell's a lies along x and its b in the plane of x and y, and tensors are listed as xx, yy, zz, yz, xz and xy. The elastic dipole is minus the formation energy's slope in the strain, with the atoms' chemical potentials fixed. The relaxation volume is that energy's slope in the pressure, where 1 Å³ is 6.24 meV/GPa. It's the crystal's change of volume at a fixed number of sites. An atom's listed neighbours are only its nearest, and may leave out bonds that are over about a tenth longer. A charged defect's values depend on where its electrons go, and have the Fermi level tied to the valence band's top unless they name the conduction band. Where a strain splits either edge, dipoles and slopes take its mean, while the series takes the highest valence state and the lowest conduction one. Under biaxial strain the crystal is a film on the named plane with a free face, and under uniaxial stress a bar along the named direction with free sides, both by linear elasticity. Slopes are for the printed orientation under each equivalent plane or direction. The series takes at each sign the one that lowers the energy most, as if the defect could turn. Each charge is oriented and turned by itself, so the difference of two charges' printed slopes needn't be a level's.", "notes": ["At the charge +2: In the search this pair lay above its separated parts at every Fermi level, so it isn't bound, and would last only while they can't move."], "host_crystal": {"space_group": "F-43m", "a_b_c_Å": {"HSE06": [5.683, 5.683, 5.683], "DD-r²SCAN": [5.668, 5.668, 5.668], "r²SCAN": [5.679, 5.679, 5.679]}, "volume_per_atom_Å3": {"HSE06": 22.94, "DD-r²SCAN": 22.76, "r²SCAN": 22.89}, "bulk_modulus_GPa": {"HSE06": 76, "DD-r²SCAN": 78, "r²SCAN": 76}, "elastic_constants_in_HSE06_GPa": {"C11": 116, "C12": 55, "C44": 57}, "band_gap_eV": {"HSE06": 2.09, "DD-r²SCAN": 2.34, "r²SCAN": 1.81}, "gap_under_pressure_meV_per_GPa": {"HSE06": -21.4, "DD-r²SCAN": -18.2, "r²SCAN": -19.6, "G₀W₀": -13.2}, "dipole_to_add_per_unit_charge_for_the_conduction_band_in_HSE06_eV": [-1.6, -1.6, -1.6, 0.0, 0.0, 0.0]}, "states": [{"charge": 2, "net_spin_μB": 0, "structure_in_HSE06": {"point_group_within_0.04_Å": "3m", "in_words": "One Te has 1 Si at 2.60 Å and 3 Al at 2.73 Å, and lies on a site of As, which in the perfect crystal has 4 neighbours at a mean 2.46 Å. One Si has 3 As at 2.37 Å and 1 Te at 2.60 Å, and lies 0.20 Å from a site of Al, which in the perfect crystal has 4 neighbours at a mean 2.46 Å.", "nearest_atoms_Å": ["Te -0.75 0.75 0.75", "Si 0.75 -0.75 -0.75", "As -0.75 -2.05 -2.05", "As 2.05 0.75 -2.05", "As 2.05 -2.05 0.75", "Al -2.35 -0.79 2.35", "Al -2.35 2.35 -0.79", "Al 0.79 2.35 2.35"]}, "Bader_charges_and_volumes_in_HSE06": "Te -1.17 e and 40.9 Å³; Si +1.12 e and 15.0 Å³; the perfect host's Al +2.07 e and 7.4 Å³; the perfect host's As -2.07 e and 38.5 Å³", "elastic_dipole_eV": {"HSE06": [4.0, 4.0, 4.0, 0.3, -0.3, -0.3], "DD-r²SCAN": [4.1, 4.1, 4.1, 0.3, -0.3, -0.3], "r²SCAN": [4.3, 4.3, 4.3, 0.3, -0.3, -0.3]}, "relaxation_volume_Å3": {"HSE06": 8.4, "DD-r²SCAN": 8.4, "r²SCAN": 9.1}, "relaxation_volume_with_the_Fermi_level_at_the_conduction_band_Å3": {"HSE06": 1.5, "DD-r²SCAN": 2.6, "r²SCAN": 2.8}, "slopes_of_the_formation_energy": {"meV_per_%_of_biaxial_strain": {"(0 0 1), (0 1 0), (1 0 0)": {"HSE06": -42, "DD-r²SCAN": -43, "r²SCAN": -45}}, "meV_per_%_of_strain_under_uniaxial_stress": {"[1 1 0], [0 1 -1], [1 0 1]": {"HSE06": -17, "DD-r²SCAN": -18, "r²SCAN": -19}, "[1 -1 0], [1 0 -1], [0 1 1]": {"HSE06": -23, "DD-r²SCAN": -24, "r²SCAN": -25}}}}, {"charge": 0, "net_spin_μB": 0, "structure_in_HSE06": {"point_group_within_0.04_Å": "3m", "in_words": "One Te has 3 Al at 2.63 Å, and lies 0.17 Å from a site of As, which in the perfect crystal has 4 neighbours at a mean 2.46 Å. One Si lies between the sites, with 3 As at 2.41 Å. A site of Al, which in the perfect crystal has 4 neighbours at a mean 2.46 Å, is empty, with 1 Te at 2.29 Å and 3 As at 2.47 Å from its middle.", "nearest_atoms_Å": ["Te -1.16 1.16 1.16", "Si 0.99 -0.99 -0.99", "As -1.27 -1.59 -1.59", "As 1.59 1.27 -1.59", "As 1.59 -1.59 1.27", "Al -2.75 -0.20 2.75", "Al -2.75 2.75 -0.20", "Al 0.20 2.75 2.75"]}, "Bader_charges_and_volumes_in_HSE06": "Te -1.38 e and 44.0 Å³; Si +0.60 e and 17.1 Å³", "elastic_dipole_eV": {"HSE06": [3.5, 3.5, 3.5, 1.5, -1.5, -1.5], "DD-r²SCAN": [3.9, 3.9, 3.9, 1.7, -1.7, -1.7], "r²SCAN": [3.9, 3.9, 3.9, 1.6, -1.6, -1.6]}, "relaxation_volume_Å3": {"HSE06": 7.5, "DD-r²SCAN": 8.0, "r²SCAN": 8.3}, "slopes_of_the_formation_energy": {"meV_per_%_of_biaxial_strain": {"(0 0 1), (0 1 0), (1 0 0)": {"HSE06": -37, "DD-r²SCAN": -41, "r²SCAN": -41}}, "meV_per_%_of_strain_under_uniaxial_stress": {"[1 1 0], [0 1 -1], [1 0 1]": {"HSE06": -3, "DD-r²SCAN": -3, "r²SCAN": -4}, "[1 -1 0], [1 0 -1], [0 1 1]": {"HSE06": -34, "DD-r²SCAN": -37, "r²SCAN": -37}}}}], "levels": [{"transition": "(+2/0)", "above_the_valence_band_eV": {"HSE06": 1.29, "DD-r²SCAN": 1.41, "r²SCAN": 1.08}, "growth_of_its_distance_from_the_valence_band_meV_per_GPa": {"HSE06": -3, "DD-r²SCAN": -1, "r²SCAN": -2}, "growth_of_its_distance_from_the_conduction_band_meV_per_GPa": {"HSE06": -19, "DD-r²SCAN": -17, "r²SCAN": -17}}], "agreement_of_the_methods": "Each of the defect's volumes and slopes has 3 methods. Of the 9 that aren't close to zero, they agree on every sign, and their range is a median 9% of the largest size. They agree on the order of the charges' volumes. With r²SCAN in VASP at 600 eV, on the same lattice, elastic constants and k-points, the relaxation volume of the charge 0 is 8.9 Å³ against 8.3, which differs by 3% of the host's volume per atom. Its dipole's components change by up to 0.3 eV and its principal values by 0.3, of at most 7.2.", "series_in_HSE06": {"hydrostatic_pressure": {"volume_change_%": [-1.5, 0.0, 1.5], "pressure_GPa": [1.17, 0.0, -1.1], "band_gap_eV": [2.066, 2.091, 2.114], "charge_+2": {"change_in_formation_energy_meV": [62, 0, -58], "the_same_at_the_conduction_band_meV": [12, 0, -12], "mean_distance_from_Te_to_its_1_nearest_Si_Å": [2.591, 2.603, 2.614], "mean_distance_from_Si_to_its_3_nearest_As_Å": [2.362, 2.372, 2.383]}, "charge_0": {"change_in_formation_energy_meV": [52, 0, -54], "mean_distance_from_Te_to_its_3_nearest_Al_Å": [2.624, 2.634, 2.645], "mean_distance_from_Si_to_its_3_nearest_As_Å": [2.398, 2.41, 2.422]}, "(+2/0)_above_the_valence_band_eV": [1.287, 1.292, 1.294]}, "biaxial_strain_on_(0 0 1)_unless_another_is_named": {"strain_%": [-2.0, -1.0, 0.0, 1.0, 2.0], "stress_GPa": [-2.53, -1.23, 0.0, 1.15, 2.24], "volume_change_per_unit_strain": 1.05, "band_gap_eV": [1.918, 2.006, 2.091, 1.98, 1.877], "rise_of_the_valence_top_beyond_its_mean_slope_meV": [76, 36, 0, 65, 129], "what_spin–orbit_coupling_would_add_to_that_rise_meV": [1, 0, 0, -27, -43], "charge_+2": {"change_in_formation_energy_meV": [232, 112, 0, 88, 169], "the_same_at_the_conduction_band_meV": [-114, -58, 0, -134, -259], "mean_distance_from_Te_to_its_1_nearest_Si_Å": [2.587, 2.595, 2.603, 2.61, 2.618], "mean_distance_from_Si_to_its_3_nearest_As_Å": [2.358, 2.365, 2.372, 2.38, 2.387]}, "charge_0": {"change_in_formation_energy_meV": [68, 36, 0, -38, -80], "mean_distance_from_Te_to_its_3_nearest_Al_Å": [2.621, 2.628, 2.634, 2.641, 2.648], "mean_distance_from_Si_to_its_3_nearest_As_Å": [2.394, 2.402, 2.41, 2.419, 2.427]}, "(+2/0)_above_the_valence_band_eV": [1.21, 1.254, 1.292, 1.229, 1.168]}, "uniaxial_stress_along_[1 1 0]_unless_another_is_named": {"strain_%": [-1.0, 0.0, 1.0], "stress_GPa": [-1.19, 0.0, 1.14], "volume_change_per_unit_strain": 0.51, "band_gap_eV": [2.005, 2.091, 2.03], "rise_of_the_valence_top_beyond_its_mean_slope_meV": [62, 0, 31], "what_spin–orbit_coupling_would_add_to_that_rise_meV": [-25, 0, -3], "charge_+2": {"direction": ["[1 1 0]", null, "[1 -1 0]"], "change_in_formation_energy_meV": [140, 0, 38], "the_same_at_the_conduction_band_meV": [-32, 0, -84], "mean_distance_from_Te_to_its_1_nearest_Si_Å": [2.603, 2.603, 2.611], "mean_distance_from_Si_to_its_3_nearest_As_Å": [2.368, 2.372, 2.375]}, "charge_0": {"direction": ["[1 1 0]", null, "[1 -1 0]"], "change_in_formation_energy_meV": [1, 0, -36], "mean_distance_from_Te_to_its_3_nearest_Al_Å": [2.63, 2.634, 2.636], "mean_distance_from_Si_to_its_3_nearest_As_Å": [2.403, 2.41, 2.411]}, "(+2/0)_above_the_valence_band_eV": [1.222, 1.292, 1.254]}}, "run_times": ["HSE06 relaxation and search for lower states of the perfect supercell, in our DFT code (256 atoms): 62 s on one H200.", "HSE06 relaxation and search for lower states, in our DFT code, 2 runs (256 atoms): 74 to 75 s each on one H100.", "HSE06 relaxations and searches for lower states under strain of the perfect supercell, in our DFT code, 3 runs (256 atoms): 112 to 215 s each on one H200.", "HSE06 relaxations and searches for lower states under strain of the perfect supercell, in our DFT code (256 atoms): 128 s on one H100.", "HSE06 relaxations and searches for lower states under strain, in our DFT code, 2 runs (256 atoms): 528 to 541 s each on one H100.", "DD-r²SCAN relaxation and search for lower states of the perfect supercell, in our DFT code (256 atoms): 93 s on one H100.", "DD-r²SCAN relaxation and search for lower states, in our DFT code, 2 runs (256 atoms): 97 to 99 s each on one H100.", "r²SCAN relaxation and search for lower states of the perfect supercell, in our DFT code (256 atoms): 180 s on 32 vCPUs (AMD EPYC).", "r²SCAN relaxation and search for lower states, in our DFT code, 2 runs (256 atoms): 390 to 409 s each on 32 vCPUs (AMD EPYC 9755)."]}